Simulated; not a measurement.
{"series": "Thermal ALD from Cu(hfac)2 and Al(CH3)3 and then H2", "what_changes": "the film or its face", "about": "These values are gathered from the members' own records, and the series may have further members that aren't given here. A pair of members is compared in the methods that have both. The methods disagree on it if two put it in opposite orders, each by more than any stated margin, and it's otherwise too close to tell if one is within that margin. Signs are counted likewise. A percentage is null where the mean size is within the margin. Agreement between methods doesn't show that they're right.", "quantities": [{"quantity": "the lowest temperature at which one dose of the precursor by itself leaves a C atom a nm² in broken ligands, in K", "methods_and_checks": ["Our own mean-field simulations of thermal ALD on one face of the film, every 25 °C from 50 to 650 °C, with rate constants from plane-wave DFT: rev-vdW-DF2's structures and vibrations, and each functional's single points. Doses are 10 Pa of the precursor for 2 s and 100 Pa of each co-reactant for 10 s. optB88-vdW is close kin to rev-vdW-DF2, and RPBE has no dispersion, which can give a molecule a false barrier to landing. The model has only the film's own surface and buries free carbon only where a quantity says so, so it can miss the decomposition that ends a real window. It assumes that by-products never return, so that an uphill cycle can run, that a dose of Si or B limits itself, and that just one layer of a compound film can react in a cycle, and mixes freely. It also assumes that H and a co-reactant's own species don't crowd the precursor's, though in DFT's layers they do. Many windows rest on that, so a note gives rev-vdW-DF2's value with shared crowding where it differs. Each cycle has its own list of steps, whose choice can change a carbon-bearing precursor's growth hundreds of times, and decide whether there is any. A full layer can jam, since a step's products need their whole size in it, which can give a false lack of growth. Growth can be very sensitive to those sizes: making one residue 7% smaller cut one cycle's a hundredfold, and giving fragments that differ only in H their own sizes, in place of one, moved some onsets by over 200 K, in several functionals alike. Growth counts as the film's where it's near its composition, the precursor doesn't go on depositing with its residues, and no one foreign solid stays favoured, with over one atom a nm² of its foreign elements on the face, through all the doses (in unlimited growth, the precursor's) of the last cycle, or of most of the last ones where they swing. One usually is after some dose, so a real film may be impure. Growth doesn't count as self-limited where a longer dose of the precursor, or of a co-reactant with Al or Zn, was found to raise the deposit steeply, to several layers. All four functionals put every checked deposition from a halide, a carbonyl or RuO4 too far uphill, by about half of its enthalpy's mean size, so a lack of growth, or etching, may be false even where they agree. This model missed our pass mark against published processes (70% of each outcome right, and temperatures within 50 K, better than guessing their median and 75% in order). So did an earlier version, whose cases guided its changes. It ran at its own doses, on flat faces, and is fitted to no case, but wasn't built blind to any. Growth counted, self-limited or not, at any temperature that the paper tried, unless one foreign solid stayed favoured. The figures are rev-vdW-DF2's. Its new cases are too few for a pass. Of 6 processes that grew the metal, it grew it in 3, but all of those are just old cases with one more dose. In 6 that grew an oxide or a nitride, it grew no metal, but nothing else either. For 7 precursors, its temperatures of decomposition were a mean 219 K from the published ones (42% of the absolute temperature; +162 K with its sign), or 120 K (23%; +40 K) if their carbon can become graphite, against 85 K for guessing their median. Many of the published ones are only upper bounds, and one is disputed. On the old cases, which are no test of the changes, it grew the metal in 19 of the 24 that did (RPBE in 4, and rev-vdW-DF2 in 2 if every adsorbate crowds every other), and wrongly in 3 of the 11 that didn't. It was off by 78 K (16%; +58 K) in 18 lowest reported temperatures of growth, against 47 K for guessing, and by 267 K (50%; +255 K) in 8 of decomposition, or 126 K (24%; +37 K) with graphite, against 86 K. Temperatures outside 50 to 650 °C count as those ends, and without graphite 9 of the 15 precursors didn't decompose below 650 °C. Most of the processes that grew the metal burn the ligands of Ru, Rh or Ir, and none confirms the model's growth from a chloride, or of a silicide or an aluminide. The model also missed our pass mark on published processes for Co, Cu, Ni, Pt, W and four nitrides, with no silicide or aluminide among them. They were listed beforehand, but the model was then changed after runs on closely related cycles, and a few weren't calculated. In rev-vdW-DF2 it grew the metal in 13 of 15 that did (7 if every adsorbate crowds every other, and 4 in RPBE), though two of those were only a Cu precursor's own decomposition. The count stayed at 13 until more of nitrogen's steps were added, which made it 14, but that came after these results had been seen, so the gain is no test. It grew the metal in just 2 of 12 more that had been set aside as poorer tests. It grew a conducting nitride in 2 of 10 that did, and only from 450 °C. Of 28 that gave an oxide, another nitride or nothing, it wrongly grew the conductor in 11 (4 with that crowding), and nothing in 14. With O₂ or O₃ as the only co-reactant, all 12 processes of Co, Cu, Ni and W really gave oxides, but it gave the metal in 7. It was off by a mean 122 K (23% of the absolute temperature; +89 K with its sign) in 11 lowest reported temperatures of growth, most of all on the nitrides, against 79 K for guessing their median. In 11 temperatures of decomposition, many only bounds and none on Cu or Ni, it was off by 264 K (51%; +264 K), or 135 K (26%; +84 K) with graphite, against 66 K. Those figures count as 650 °C the 2 that didn't grow below that, and the 7 that didn't decompose (1 with graphite)."], "members": [{"member": "η₂-CuAl(001)", "note": "Perhaps lower in rev-vdW-DF2, r²SCAN+rVV10, optB88-vdW and RPBE. As the precursor lands, a ligand already lets go of much of its hold on the metal, so its binding includes that, and its first barriers aren't those of the whole molecule. Whether a search finds such a form is partly chance, and can make similar precursors' binding differ by over 2 eV. The precursor's carbon has no sink in the model's main runs, so any that stays shuts the face, and limits the growth by assumption. A lack of deposition by the precursor alone, or a window's upper end, is therefore no sign that it's stable. In the other limit, if its carbon can also become graphite with no barrier, which may be too easy, the precursor alone still stops up to 650 °C in rev-vdW-DF2. Other residues, or fragments that don't reach bare C, can still shut the face, so that is no sign of stability either. Near or below the simulated amounts of F* and O*, DFT's layers rebuild the face or react, so their saturation is unsure, and a real face may go on reacting.", "rev-vdW-DF2": 323.0, "r²SCAN+rVV10": 323.0, "optB88-vdW": 323.0, "RPBE": 323.0}, {"member": "θ-CuAl₂(001)", "note": "Perhaps lower in rev-vdW-DF2, r²SCAN+rVV10, optB88-vdW and RPBE. As the precursor lands, a ligand already lets go of much of its hold on the metal, so its binding includes that, and its first barriers aren't those of the whole molecule. Whether a search finds such a form is partly chance, and can make similar precursors' binding differ by over 2 eV. The precursor's carbon has no sink in the model's main runs, so any that stays shuts the face, and limits the growth by assumption. A lack of deposition by the precursor alone, or a window's upper end, is therefore no sign that it's stable. In the other limit, if its carbon can also become graphite with no barrier, which may be too easy, the precursor alone still stops up to 650 °C in rev-vdW-DF2. Other residues, or fragments that don't reach bare C, can still shut the face, so that is no sign of stability either. Near or below the simulated amounts of F* and O*, DFT's layers rebuild the face or react, so their saturation is unsure, and a real face may go on reacting.", "rev-vdW-DF2": 323.0, "r²SCAN+rVV10": 323.0, "optB88-vdW": 323.0, "RPBE": 323.0}, {"member": "θ-CuAl₂(101)", "note": "Perhaps lower in rev-vdW-DF2, r²SCAN+rVV10, optB88-vdW and RPBE. As the precursor lands, a ligand already lets go of much of its hold on the metal, so its binding includes that, and its first barriers aren't those of the whole molecule. Whether a search finds such a form is partly chance, and can make similar precursors' binding differ by over 2 eV. The precursor's carbon has no sink in the model's main runs, so any that stays shuts the face, and limits the growth by assumption. A lack of deposition by the precursor alone, or a window's upper end, is therefore no sign that it's stable. In the other limit, if its carbon can also become graphite with no barrier, which may be too easy, the precursor alone still stops up to 650 °C in rev-vdW-DF2. Other residues, or fragments that don't reach bare C, can still shut the face, so that is no sign of stability either. Near or below the simulated amounts of F* and O*, DFT's layers rebuild the face or react, so their saturation is unsure, and a real face may go on reacting.", "rev-vdW-DF2": 323.0, "r²SCAN+rVV10": 323.0, "optB88-vdW": 323.0, "RPBE": 323.0}], "agreement": {"margin": 25.0, "all methods but RPBE": {"on_each_member's_sign": {"agree": 3, "disagree": 0}, "on_each_pair's_order": {"agree": 0, "disagree": 0, "too_close_to_tell": 3}}, "all methods": {"on_each_member's_sign": {"agree": 3, "disagree": 0}, "on_each_pair's_order": {"agree": 0, "disagree": 0, "too_close_to_tell": 3}}, "r²SCAN+rVV10 against rev-vdW-DF2": {"on_each_member's_sign": {"agree": 3, "disagree": 0}, "on_each_pair's_order": {"agree": 0, "disagree": 0, "too_close_to_tell": 3}, "mean_difference": 0.0, "mean_absolute_difference_as_percent_of_the_mean_size": 0.0, "mean_absolute_difference_in_changes_between_members_as_percent_of_their_mean_size": null}, "optB88-vdW against rev-vdW-DF2": {"on_each_member's_sign": {"agree": 3, "disagree": 0}, "on_each_pair's_order": {"agree": 0, "disagree": 0, "too_close_to_tell": 3}, "mean_difference": 0.0, "mean_absolute_difference_as_percent_of_the_mean_size": 0.0, "mean_absolute_difference_in_changes_between_members_as_percent_of_their_mean_size": null}, "RPBE against rev-vdW-DF2": {"on_each_member's_sign": {"agree": 3, "disagree": 0}, "on_each_pair's_order": {"agree": 0, "disagree": 0, "too_close_to_tell": 3}, "mean_difference": 0.0, "mean_absolute_difference_as_percent_of_the_mean_size": 0.0, "mean_absolute_difference_in_changes_between_members_as_percent_of_their_mean_size": null}}}, {"quantity": "the width of the film's window of self-limited growth up to 400 °C, in K (25 for each temperature in it)", "methods_and_checks": ["Our own mean-field simulations of thermal ALD on one face of the film, every 25 °C from 50 to 650 °C, with rate constants from plane-wave DFT: rev-vdW-DF2's structures and vibrations, and each functional's single points. Doses are 10 Pa of the precursor for 2 s and 100 Pa of each co-reactant for 10 s. optB88-vdW is close kin to rev-vdW-DF2, and RPBE has no dispersion, which can give a molecule a false barrier to landing. The model has only the film's own surface and buries free carbon only where a quantity says so, so it can miss the decomposition that ends a real window. It assumes that by-products never return, so that an uphill cycle can run, that a dose of Si or B limits itself, and that just one layer of a compound film can react in a cycle, and mixes freely. It also assumes that H and a co-reactant's own species don't crowd the precursor's, though in DFT's layers they do. Many windows rest on that, so a note gives rev-vdW-DF2's value with shared crowding where it differs. Each cycle has its own list of steps, whose choice can change a carbon-bearing precursor's growth hundreds of times, and decide whether there is any. A full layer can jam, since a step's products need their whole size in it, which can give a false lack of growth. Growth can be very sensitive to those sizes: making one residue 7% smaller cut one cycle's a hundredfold, and giving fragments that differ only in H their own sizes, in place of one, moved some onsets by over 200 K, in several functionals alike. Growth counts as the film's where it's near its composition, the precursor doesn't go on depositing with its residues, and no one foreign solid stays favoured, with over one atom a nm² of its foreign elements on the face, through all the doses (in unlimited growth, the precursor's) of the last cycle, or of most of the last ones where they swing. One usually is after some dose, so a real film may be impure. Growth doesn't count as self-limited where a longer dose of the precursor, or of a co-reactant with Al or Zn, was found to raise the deposit steeply, to several layers. All four functionals put every checked deposition from a halide, a carbonyl or RuO4 too far uphill, by about half of its enthalpy's mean size, so a lack of growth, or etching, may be false even where they agree. This model missed our pass mark against published processes (70% of each outcome right, and temperatures within 50 K, better than guessing their median and 75% in order). So did an earlier version, whose cases guided its changes. It ran at its own doses, on flat faces, and is fitted to no case, but wasn't built blind to any. Growth counted, self-limited or not, at any temperature that the paper tried, unless one foreign solid stayed favoured. The figures are rev-vdW-DF2's. Its new cases are too few for a pass. Of 6 processes that grew the metal, it grew it in 3, but all of those are just old cases with one more dose. In 6 that grew an oxide or a nitride, it grew no metal, but nothing else either. For 7 precursors, its temperatures of decomposition were a mean 219 K from the published ones (42% of the absolute temperature; +162 K with its sign), or 120 K (23%; +40 K) if their carbon can become graphite, against 85 K for guessing their median. Many of the published ones are only upper bounds, and one is disputed. On the old cases, which are no test of the changes, it grew the metal in 19 of the 24 that did (RPBE in 4, and rev-vdW-DF2 in 2 if every adsorbate crowds every other), and wrongly in 3 of the 11 that didn't. It was off by 78 K (16%; +58 K) in 18 lowest reported temperatures of growth, against 47 K for guessing, and by 267 K (50%; +255 K) in 8 of decomposition, or 126 K (24%; +37 K) with graphite, against 86 K. Temperatures outside 50 to 650 °C count as those ends, and without graphite 9 of the 15 precursors didn't decompose below 650 °C. Most of the processes that grew the metal burn the ligands of Ru, Rh or Ir, and none confirms the model's growth from a chloride, or of a silicide or an aluminide. The model also missed our pass mark on published processes for Co, Cu, Ni, Pt, W and four nitrides, with no silicide or aluminide among them. They were listed beforehand, but the model was then changed after runs on closely related cycles, and a few weren't calculated. In rev-vdW-DF2 it grew the metal in 13 of 15 that did (7 if every adsorbate crowds every other, and 4 in RPBE), though two of those were only a Cu precursor's own decomposition. The count stayed at 13 until more of nitrogen's steps were added, which made it 14, but that came after these results had been seen, so the gain is no test. It grew the metal in just 2 of 12 more that had been set aside as poorer tests. It grew a conducting nitride in 2 of 10 that did, and only from 450 °C. Of 28 that gave an oxide, another nitride or nothing, it wrongly grew the conductor in 11 (4 with that crowding), and nothing in 14. With O₂ or O₃ as the only co-reactant, all 12 processes of Co, Cu, Ni and W really gave oxides, but it gave the metal in 7. It was off by a mean 122 K (23% of the absolute temperature; +89 K with its sign) in 11 lowest reported temperatures of growth, most of all on the nitrides, against 79 K for guessing their median. In 11 temperatures of decomposition, many only bounds and none on Cu or Ni, it was off by 264 K (51%; +264 K), or 135 K (26%; +84 K) with graphite, against 66 K. Those figures count as 650 °C the 2 that didn't grow below that, and the 7 that didn't decompose (1 with graphite)."], "members": [{"member": "η₂-CuAl(001)", "note": "As the precursor lands, a ligand already lets go of much of its hold on the metal, so its binding includes that, and its first barriers aren't those of the whole molecule. Whether a search finds such a form is partly chance, and can make similar precursors' binding differ by over 2 eV. The precursor's carbon has no sink in the model's main runs, so any that stays shuts the face, and limits the growth by assumption. A lack of deposition by the precursor alone, or a window's upper end, is therefore no sign that it's stable. In the other limit, if its carbon can also become graphite with no barrier, which may be too easy, the precursor alone still stops up to 650 °C in rev-vdW-DF2. Other residues, or fragments that don't reach bare C, can still shut the face, so that is no sign of stability either. Near or below the simulated amounts of F* and O*, DFT's layers rebuild the face or react, so their saturation is unsure, and a real face may go on reacting.", "rev-vdW-DF2": 0.0, "r²SCAN+rVV10": 0.0, "optB88-vdW": 0.0, "RPBE": 0.0}, {"member": "θ-CuAl₂(001)", "note": "As the precursor lands, a ligand already lets go of much of its hold on the metal, so its binding includes that, and its first barriers aren't those of the whole molecule. Whether a search finds such a form is partly chance, and can make similar precursors' binding differ by over 2 eV. The precursor's carbon has no sink in the model's main runs, so any that stays shuts the face, and limits the growth by assumption. A lack of deposition by the precursor alone, or a window's upper end, is therefore no sign that it's stable. In the other limit, if its carbon can also become graphite with no barrier, which may be too easy, the precursor alone still stops up to 650 °C in rev-vdW-DF2. Other residues, or fragments that don't reach bare C, can still shut the face, so that is no sign of stability either. At 375 to 400 °C in rev-vdW-DF2; 300 to 325 °C in r²SCAN+rVV10; 375 to 400 °C in optB88-vdW the cycles don't settle, but swing, and their mean is given. Such swings need the model's uniform layer, and may not be real. Near or below the simulated amounts of F* and O*, DFT's layers rebuild the face or react, so their saturation is unsure, and a real face may go on reacting.", "rev-vdW-DF2": 0.0, "r²SCAN+rVV10": 0.0, "optB88-vdW": 0.0, "RPBE": 0.0}, {"member": "θ-CuAl₂(101)", "note": "As the precursor lands, a ligand already lets go of much of its hold on the metal, so its binding includes that, and its first barriers aren't those of the whole molecule. Whether a search finds such a form is partly chance, and can make similar precursors' binding differ by over 2 eV. The precursor's carbon has no sink in the model's main runs, so any that stays shuts the face, and limits the growth by assumption. A lack of deposition by the precursor alone, or a window's upper end, is therefore no sign that it's stable. In the other limit, if its carbon can also become graphite with no barrier, which may be too easy, the precursor alone still stops up to 650 °C in rev-vdW-DF2. Other residues, or fragments that don't reach bare C, can still shut the face, so that is no sign of stability either. At 325 to 375 °C in RPBE the cycles don't settle, but swing, and their mean is given. Such swings need the model's uniform layer, and may not be real. Near or below the simulated amounts of F* and O*, DFT's layers rebuild the face or react, so their saturation is unsure, and a real face may go on reacting.", "rev-vdW-DF2": 0.0, "r²SCAN+rVV10": 0.0, "optB88-vdW": 0.0, "RPBE": 0.0}], "agreement": {"margin": 25.0, "all methods but RPBE": {"on_each_member's_sign": {"agree": 0, "disagree": 0, "too_close_to_tell": 3}, "on_each_pair's_order": {"agree": 0, "disagree": 0, "too_close_to_tell": 3}}, "all methods": {"on_each_member's_sign": {"agree": 0, "disagree": 0, "too_close_to_tell": 3}, "on_each_pair's_order": {"agree": 0, "disagree": 0, "too_close_to_tell": 3}}, "r²SCAN+rVV10 against rev-vdW-DF2": {"on_each_member's_sign": {"agree": 0, "disagree": 0, "too_close_to_tell": 3}, "on_each_pair's_order": {"agree": 0, "disagree": 0, "too_close_to_tell": 3}, "mean_difference": 0.0, "mean_absolute_difference_as_percent_of_the_mean_size": null, "mean_absolute_difference_in_changes_between_members_as_percent_of_their_mean_size": null}, "optB88-vdW against rev-vdW-DF2": {"on_each_member's_sign": {"agree": 0, "disagree": 0, "too_close_to_tell": 3}, "on_each_pair's_order": {"agree": 0, "disagree": 0, "too_close_to_tell": 3}, "mean_difference": 0.0, "mean_absolute_difference_as_percent_of_the_mean_size": null, "mean_absolute_difference_in_changes_between_members_as_percent_of_their_mean_size": null}, "RPBE against rev-vdW-DF2": {"on_each_member's_sign": {"agree": 0, "disagree": 0, "too_close_to_tell": 3}, "on_each_pair's_order": {"agree": 0, "disagree": 0, "too_close_to_tell": 3}, "mean_difference": 0.0, "mean_absolute_difference_as_percent_of_the_mean_size": null, "mean_absolute_difference_in_changes_between_members_as_percent_of_their_mean_size": null}}}]}